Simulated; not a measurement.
{"formula": "GeSbTe", "space_group": "Pnna", "property": "Bader charges", "method": {"name": "r²SCAN+rVV10, with Bader's analysis of the density", "program": "our DFT code", "known_error": "In our tests on over 100 crystals, our DFT code's and VASP's mean charges of an element differed by 0.01 e in the median, and by about 0.3 e at most, in perchlorates, where our DFT code's match a calculation with all the electrons."}, "notes": ["A Bader charge is not an oxidation state: in a salt it's usually smaller, and in an alloy it also counts how the atoms share the space.", "Our own script averages the atoms' charges, and gives any maximum of the density on a bond between two like atoms of a non-metal or metalloid to those atoms.", "The values leave out spin–orbit coupling.", "The remaining notes are on the crystal's structure and ground state.", "Without spin–orbit coupling, a narrow gap in r²SCAN+rVV10 of a compound of Sb, Te, Hg or Tl can be too wide as well as too narrow."], "structure": {"cell": {"a": 5.562, "b": 11.08, "c": 12.623}, "sites": [["Ge", "4c", 0.25, 0, 0.2396], ["Ge", "4d", 0.708, 0.25, 0.25], ["Sb", "8e", 0.0694, 0.5924, 0.8757], ["Te", "8e", 0.0684, 0.653, 0.3924]], "relaxed_in": "r²SCAN+rVV10", "starting_structure": "a guess, made by putting other elements into a known structure and scaling its cell"}, "values": {"mean_charges_e": {"Ge": 0.18, "Sb": 0.09, "Te": -0.27}, "mean_basin_volumes_Å3": {"Ge": 22.1, "Sb": 33.9, "Te": 41.2}}, "ground_state": {"method": "r²SCAN+rVV10", "program": "our DFT code", "energy_above_hull_meV_per_atom": 63, "magnetic_order": "none"}, "run_times": {"this_property": ["Our DFT code, r²SCAN+rVV10 single point with Bader charges (24 atoms, 60 k-points): 30 s on 16 vCPUs (AMD EPYC)."]}}